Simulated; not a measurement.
{"reaction": "Hf(CH3)2Cp2 + cyclo[OSiH2OSiH2OSiH2OSiH2] → Hf(OSiH2OSiH2OSiH2OSiH2(cyclo[CHCHCHCHCH]))(CH3)2Cp", "site": "cyclo[OSiH2OSiH2OSiH2OSiH2] stands for a siloxane ring of four Si. The surface is silica.", "what": "Exchange, which opens the ring. It breaks Hf–C and Si–O, and makes Hf–O and Si–C.", "abbreviations": {"Cp": "cyclopentadienyl, C5H5"}, "about": "In area-selective deposition, unwanted growth often starts at a few sites or flaws of the surface that should stay bare. This is one first reaction at such a site, of a precursor, a fragment of one, an inhibitor, a co-reactant or a by-product. The second reactant is a small molecule that stands for one site of a surface, and its other groups only cap the bonds that would go on into the solid. It's free in the gas, so it lacks the solid's stiffness, crowding and neighbouring sites, and a cap that bends round and binds can set a value or a trend. Each molecule is taken as a monomer, though some dimerise, as many of Al's do. The entropies and rates are those of two free molecules, so they don't give a chance of sticking to a surface. The reaction was listed by rule, so the same pair may react faster in another way, and its molecules may never have been made. A complex may be held by a cap, and needn't be the lowest. Formulas show which atoms were joined at the start, and no multiple bonds.", "method": {"program": "PySCF 2.15.1, in Gaussian basis sets with density fitting. Elements beyond Kr have scalar-relativistic core potentials, and lighter ones no relativity.", "search": "The learned potential OrbMol-v2 searched each molecule's shapes, conformers and spins. It sought the path from random guesses with the bonds half made, and by drawing the free molecules together, and followed each saddle down on both sides. Isomers of one complex are taken to interconvert freely.", "structures": "The lowest few forms of each molecule and the lowest path's saddles were relaxed in ωB97X-D3(BJ), in def2-TZVP with def2-SVP on C and H. So were that path's intermediates, and the reactants' complex and the deepest one where the potential binds them by over 34 kJ/mol, in one whole spin. That functional also gave the harmonic vibrations (by finite differences), the dipoles, the Mayer bond orders and the Hirshfeld charges, whose free atoms are spherical, spin-restricted Hartree–Fock ones.", "energies": "Single points on those structures in def2-TZVPD, with no counterpoise correction. ωB97M-V is the main method, and each molecule has the spin that is lowest in it. Open shells are unrestricted, and so is a singlet saddle, pair's complex or molecule with a partly filled d shell, where ωB97X-D3(BJ) finds that lower. Those states were tested for stability only in that functional, from which the others start. The d⁰ molecules of Cr, Ru and Os were tested too, unless a doubt says otherwise, but are taken as open shells only where all four functionals prefer that by 8 kJ/mol or more, since exact exchange favours it. Other singlet molecules are restricted and untested. r²SCAN has no exact exchange, and usually puts barriers too low. Spin–orbit coupling is left out, but for the levels of free O, OH and halogen atoms, which are from separate first-order PBE0 runs in our DFT code.", "thermal_terms": "Ideal gases at 1 bar, of rigid rotors with unscaled harmonic vibrations, each in one conformer. The entropy of modes under about 100 cm⁻¹ is damped by Grimme's formula. All the methods share these terms.", "rates": "Transition-state theory from the free reactants over each saddle, with Eckart's tunnelling. That is in series with their meeting, as hard spheres 5 Å across, and with the products' parting, by detailed balance with such a meeting (or for a single product, with its falling apart at kT/h). They're forward rates, in the limit of high pressure, with any complex in a steady state. An error of 10 kJ/mol changes one eightfold at 300 °C. The shared entropies' error can be tenfold too, and isn't in the spread."}, "known_errors": ["Against measurements on small molecules, ωB97M-V missed three of our five marks. Its reaction enthalpies are off by 7 kJ/mol on average (8%) in 27 cases with no transition metal, which passed, and by 20 (24%) in 14 with one, which missed. Its 16 rates of abstraction are off threefold on average, which passed. Its 12 other rates are off twentyfold, and their changes between like cases by 106%, which missed. The worst are its only two of transition metals: Ti(NMe2)4 with NH3 is ten million times too slow, for no known reason, and Fe(CO)4 with H2, which changes spin, 20,000 times too fast. Its 20 activation energies are off by 7 kJ/mol (42%), which missed. In that order CCSD(T), which lacks that Ti case, is off by 6%, 16%, elevenfold, eightfold and 21%. Four more cases have no calculated rate. Nearly all the rates are of silanes and germanes, and none is of Mo, W, Ru, Rh or Ir, nor of an exchange between centres, a silylation, an addition to an oxo or a transfer of O.", "In 47 random cases with a rate, most of them small, a separate search from other random starts gave one over ten times higher in 1 (2%), by 300,000 times, and over ten times lower in 2.", "DFT refines only the potential's lowest saddle for a stage, unless that fails. ", "No site's model was checked against a measurement on a surface. So a small difference between two sites may be chance."], "molecules": {"Hf(CH3)2Cp2": {"spin": "singlet", "reacting_bonds": ["Hf–C 2.50 Å, order 0.35; summed over that group's 5 donor atoms, 1.67"], "charges_e": ["Hf +0.53"], "dipole_D": 1.9, "symmetry_number": 2}, "cyclo[OSiH2OSiH2OSiH2OSiH2]": {"spin": "singlet", "reacting_bonds": ["Si–O 1.63 Å, order 1.12"], "charges_e": ["Si +0.50"], "dipole_D": 0.0, "symmetry_number": 4}, "Hf(OSiH2OSiH2OSiH2OSiH2(cyclo[CHCHCHCHCH]))(CH3)2Cp": {"spin": "singlet", "reacting_bonds": ["Hf–O 1.96 Å, order 0.93", "Si–C 1.89 Å, order 0.93"], "charges_e": ["Hf +0.69", "Si +0.41"], "dipole_D": 1.87, "symmetry_number": 1}}, "the_parted_bond_in_the_product": "Hf–C 5.12 Å, order 0.00", "reaction_enthalpy_at_298_K_kJ_mol": {"ωB97M-V": 62.4, "PW6B95-D3(BJ)": 66.5, "PBE0-D3(BJ)": 54.8, "r²SCAN-D4": 59.2, "range": "11.7 kJ/mol, 19% of their mean size", "signs": "agree"}, "of_which_zero_point_kJ_mol": -4.6, "reaction_entropy_at_298_K_J_mol_K": -162.7, "ωB97M-V_reaction_free_energy_at_1_bar_kJ_mol": {"100 °C": 124.4, "200 °C": 142.4, "300 °C": 160.3, "400 °C": 178.3}, "paths": [{"whole_spin": "singlet", "tries": 184, "path": "The lowest that one search found. A lower one may exist.", "another_search": "Those tries were in two searches, and the other's path is 0.8 powers of ten slower at 300 °C in ωB97M-V.", "stages": [{"imaginary_mode_cm-1": "52i", "enthalpy_over_the_free_reactants_at_298_K_kJ_mol": {"ωB97M-V": 154.3, "PW6B95-D3(BJ)": 141.5, "PBE0-D3(BJ)": 145.0, "r²SCAN-D4": 148.1, "range": "12.8 kJ/mol, 9% of their mean size", "signs": "agree"}, "of_which_zero_point_kJ_mol": 4.1, "entropy_at_298_K_J_mol_K": -216.3, "parting": ["Hf–C 2.61 Å, order 0.40; summed over that group's 5 donor atoms, 0.60", "Si–O 1.75 Å, order 0.77"], "forming": ["Hf–O 2.19 Å, order 0.36", "Si–C 2.27 Å, order 0.50"], "other_bonds_between_the_two": ["Hf–Si 2.95 Å, order 0.21", "Hf–H 2.29 Å, order 0.15", "C–Si 2.56 Å, order 0.23"], "charge_on_the_first_reactants_atoms_e": 0.04, "structure_Å": "Hf 0.00 0.00 0.00; C -0.43 -1.69 1.44; H -1.49 -1.61 1.75; H 0.17 -1.63 2.37; H -0.29 -2.70 1.04; C -1.99 -0.06 -1.05; H -2.31 0.90 -1.49; H -2.02 -0.82 -1.85; H -2.77 -0.34 -0.32; C 0.84 0.80 -2.33; H -0.14 1.29 -2.36; C 1.13 -0.47 -2.94; H 0.40 -1.05 -3.51; C 2.55 -0.57 -3.05; H 3.09 -1.40 -3.51; C 3.12 0.59 -2.50; H 4.19 0.79 -2.39; C 2.07 1.44 -2.08; H 2.21 2.43 -1.64; C 0.74 1.20 2.08; H 1.38 0.67 2.77; C 1.16 2.00 0.99; H 2.20 2.18 0.70; C 0.01 2.48 0.32; H 0.00 3.12 -0.57; C -1.13 2.00 1.01; H -2.17 2.19 0.74; C -0.68 1.20 2.09; H -1.31 0.66 2.79; O 1.93 -0.98 -0.31; Si 3.28 -1.13 0.65; H 3.62 0.24 1.08; H 2.97 -1.99 1.81; O 4.52 -1.72 -0.20; Si 5.23 -2.98 -0.96; H 6.61 -3.13 -0.44; H 5.23 -2.69 -2.41; O 4.42 -4.36 -0.68; Si 2.83 -4.77 -0.68; H 2.57 -5.68 0.46; H 2.50 -5.42 -1.98; O 1.95 -3.41 -0.48; Si 1.36 -2.18 -1.46; H -0.09 -1.98 -1.14; H 1.46 -2.96 -2.72"}]}], "rates": {"°C": [100, 200, 300, 400], "log10_rate_constant_cm3_per_molecule_and_s": {"ωB97M-V": [-39.3, -34.6, -31.5, -29.2], "PW6B95-D3(BJ)": [-37.5, -33.2, -30.3, -28.2], "PBE0-D3(BJ)": [-38.0, -33.6, -30.6, -28.5], "r²SCAN-D4": [-38.5, -33.9, -30.9, -28.8], "range": [1.8, 1.4, 1.2, 1.0]}, "ωB97M-V_log10_chance_per_collision": [-29.6, -24.9, -21.9, -19.7], "ωB97M-V_limited_at_300_°C_by": "a saddle", "ωB97M-V_tunnelling_factor_at_the_highest_saddle": [1.0, 1.0, 1.0, 1.0]}, "doubts": ["Some of these results are doubtful; see the notes after them."], "notes_on_the_results": {"doubts": ["The highest saddle is also held by another of the model's groups (Hf–H 2.29 Å, order 0.15). Unless that is a neighbouring group of the site itself, a surface may not offer it, so the saddle may lie too low."]}, "run_times": ["search over shapes, conformers and spins, with the learned potential OrbMol-v2, 2 runs (29 to 45 atoms): 193 to 551 s each on 16 vCPUs (AMD EPYC).", "ωB97X-D3(BJ) relaxations and vibrations, and single points in four functionals, in PySCF (29 atoms): 4,411 s on 8 vCPUs (AMD EPYC).", "search over shapes, conformers and spins, with the learned potential OrbMol-v2 (16 atoms): 26 s on 4 vCPUs (Intel Xeon).", "ωB97X-D3(BJ) relaxations and vibrations, and single points in four functionals, in PySCF (16 atoms): 630 s on 16 vCPUs (AMD EPYC).", "ωB97X-D3(BJ) relaxations and vibrations, and single points in four functionals, in PySCF (45 atoms): 16,917 s on 32 vCPUs (AMD EPYC).", "search for a reaction's path, with the learned potential OrbMol-v2 (45 atoms): 5,112 s on 16 vCPUs (AMD EPYC).", "ωB97X-D3(BJ) saddle search and vibrations, and single points in four functionals, in PySCF, 2 runs (45 atoms): 14,560 to 18,013 s each on 32 vCPUs (AMD EPYC).", "search for a reaction's path, with the learned potential OrbMol-v2 (45 atoms): 4,640 s on 32 vCPUs (AMD EPYC)."]}